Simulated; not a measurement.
{"formula": "Ca2NbN3", "space_group": "Cmc2_1", "property": "lattice thermal conductivity", "of": {"temperature_K": 600}, "method": {"name": "the phonons' Boltzmann equation with three-phonon, four-phonon and isotope scattering, and wave-like tunnelling between branches, on forces from r²SCAN", "program": "The DFT code, phono3py 4.13 and FourPhonon 1.3, with our own scripts for the force constants", "known_error": "In our test of r²SCAN near 300 K on 44 crystals that are bonded in three dimensions, it lay typically 13% above single crystals' measured values and 50% above polycrystals', and one in ten was off by a factor of 2."}, "notes": ["The crystal is taken as perfectly ordered, and any mixing of its elements on one kind of site, as in a solid solution, would usually lower the conductivity, and greatly if their masses differ widely.", "The conductivity is a mean over directions, for the perfect lattice as it is at 0 K, whether or not that survives to this temperature.", "The force constants were fitted to the forces in 118 randomly displaced supercells, with Born charges found by perturbation theory with r²SCAN.", "The strongest bonds set the cubic forces' share, which says little of a loosely held atom.", "The carriers' medians are weighted by the heat that each mode carries, and that of the free path needn't be the product of the other two. These medians follow whichever modes still carry the heat, so more scattering can raise them.", "Branches are counted from the lowest at each wavevector.", "The phonons' mesh has 770 wavevectors, and a listed mode's share of the heat is that of all its equivalent wavevectors together. The modes nearest Γ also stand for the longer waves that the mesh misses, so their shares, and those of the lowest frequencies, depend on the mesh.", "Tunnelling between branches is in the conductivity, and is left out of the shares of the heat and of the medians.", "An element's sites are numbered in the order in which the structure lists them.", "Wavevectors q are in the reciprocal axes of the conventional cell.", "The remaining notes are on the crystal's structure and ground state.", "The gap in r²SCAN is typically 20 to 30% too narrow, by our tests."], "caution": "The crystal's structure or ground state is in some doubt; see the notes after the results.", "structure": {"cell": {"a": 11.351, "b": 6.727, "c": 5.075}, "sites": [["Ca", "8b", 0.1645, 0.1638, 0], ["Nb", "4a", 0, 0.3402, 0.5336], ["N", "4a", 0, 0.3727, 0.9187], ["N", "8b", 0.1426, 0.191, 0.4792]], "relaxed_in": "r²SCAN", "starting_structure": "a guess, made by putting other elements into a known structure and scaling its cell"}, "values": {"conductivity_W_per_m_K": 7.9, "conductivity_by_axis_W_per_m_K": {"a": 6.2, "b": 7.2, "c": 10}, "isotopically_pure_conductivity_W_per_m_K": 7.9, "conductivity_in_100_nm_grains_W_per_m_K": 5.5, "conductivity_by_axis_within_one_100_nm_grain_W_per_m_K": {"a": 4.3, "b": 4.8, "c": 7.6}, "frequency_below_which_heat_is_carried_in_100_nm_grains_cm-1": {"50%": 100, "90%": 232}, "percent_of_heat_by_the_lowest_three_branches_in_100_nm_grains": 63, "lattice_thermal_diffusivity_mm2_per_s": 3.3, "isochoric_heat_capacity_MJ_per_m3_K": 2.38, "heat_carriers": {"median_free_path_nm": 28, "median_speed_km_per_s": 3.9, "median_lifetime_ps": 6.0, "percent_of_heat_capacity_that_carries_half_the_heat": 1.3}, "frequency_below_which_heat_is_carried_cm-1": {"50%": 78, "90%": 207}, "percent_of_heat_by_frequency_cm-1": {"0 to 50": 27, "50 to 100": 36, "100 to 150": 16, "150 to 200": 9, "200 to 250": 6, "250 to 300": 1, "over 300": 4}, "percent_of_heat_by_branch": {"1": 18, "2": 34, "3": 22, "4": 5, "5": 3, "6": 2, "7 to 36": 17}, "modes_that_carry_the_most_heat": [{"branch": 2, "at": "q = (0, 1/7, 0)", "equivalent_wavevectors": 2, "frequency_cm-1": 32, "speed_km_per_s": 4.5, "lifetime_ps": 86, "percent_of_heat": 2.9}, {"branch": 2, "at": "q = (0, 0, 1/11)", "equivalent_wavevectors": 2, "frequency_cm-1": 27, "speed_km_per_s": 4.5, "lifetime_ps": 81, "percent_of_heat": 2.2}, {"branch": 2, "at": "q = (1/5, 0, 0)", "equivalent_wavevectors": 2, "frequency_cm-1": 25, "speed_km_per_s": 4.3, "lifetime_ps": 91, "percent_of_heat": 2.1}, {"branch": 1, "at": "q = (0, 0, 1/11)", "equivalent_wavevectors": 2, "frequency_cm-1": 26, "speed_km_per_s": 4.3, "lifetime_ps": 85, "percent_of_heat": 2.1}, {"branch": 2, "at": "q = (1/5, 1/7, 1/11)", "equivalent_wavevectors": 8, "frequency_cm-1": 39, "speed_km_per_s": 3.9, "lifetime_ps": 31, "percent_of_heat": 2.0}, {"branch": 3, "at": "q = (0, 1/7, 0)", "equivalent_wavevectors": 2, "frequency_cm-1": 49, "speed_km_per_s": 6.8, "lifetime_ps": 26, "percent_of_heat": 1.9}, {"branch": 2, "at": "q = (1/5, 1/7, 0)", "equivalent_wavevectors": 4, "frequency_cm-1": 41, "speed_km_per_s": 4.4, "lifetime_ps": 38, "percent_of_heat": 1.9}, {"branch": 3, "at": "q = (1/5, 1/7, 1/11)", "equivalent_wavevectors": 8, "frequency_cm-1": 75, "speed_km_per_s": 6.6, "lifetime_ps": 9.8, "percent_of_heat": 1.8}], "heat_capacity_weighted_anharmonic_linewidth_percent_of_frequency": 2.7, "cubic_forces_at_classical_thermal_displacements_percent_of_harmonic": 20, "four_phonon_percent_of_heat_carrying_phonons_scattering": 6, "tunnelling_percent_of_conductivity": 5}, "ground_state": {"method": "r²SCAN", "program": "dft", "energy_above_hull_meV_per_atom": 0, "magnetic_order": "none"}, "notes_on_the_results": {"notes": ["The conductivity would be 7% higher without four-phonon scattering, and 2% lower in the relaxation-time approximation.", "Our own correction for the longest sound waves, which phono3py's mesh samples poorly, gives 11% of the conductivity.", "The grains' walls are taken to scatter every phonon. The conductivity in grains includes 0.43 W/(m K) of tunnelling, which was calculated again with the walls' scattering added to the modes' widths. The values by axis within one grain include tunnelling.", "Tunnelling isn't calculated again for the mean values without four-phonon scattering and with one isotope of each element, but is held at 0.42 W/(m K).", "By the fitted force constants, the lowest optical mode at Γ is 179 cm⁻¹, with 50% of its kinetic energy on Nb, 35% on Ca and 15% on N (15% on N2); and the lowest mode of the waves that double the cell, at the zone-boundary point q = (1, 0, 0), is 49 cm⁻¹, with 60% of its kinetic energy on Ca, 26% on N (23% on N2) and 14% on Nb. A mode can be low because its atoms are heavy, so these shares needn't show which atom is held most loosely.", "A separate calculation of its harmonic spectrum, by frozen waves, found no imaginary mode at its own wavevectors.", "The remaining notes are on the crystal's structure and ground state.", "The crystal's relaxation moved far from the starting structure."]}, "run_times": {"this_property": ["Drawing of randomly displaced supercells: 1 s on 4 vCPUs (AMD EPYC).", "r²SCAN single point, 98 runs: from 7 s (36 atoms, 4 k-points) to 37 s (60 atoms, 4 k-points) on 4 vCPUs, summing to 31 min.", "r²SCAN single point, 24 runs: from 6 s to 25 s (both of those: 60 atoms, 6 k-points) on 16 vCPUs, summing to 5.0 min.", "r²SCAN DFPT permittivity and Born charges with their ground state (12 atoms, 48 k-points, further k-points of its own for the field's response): 12 s on 16 vCPUs (Intel Xeon).", "phono3py and FourPhonon, phonon Boltzmann transport with three-phonon scattering and randomly sampled four-phonon processes, after a fit of force constants to given forces (12 atoms, 770 three-phonon q-points): 4.0 min on 16 vCPUs (AMD EPYC).", "Together these used 4.5 vCPU-hours."]}}